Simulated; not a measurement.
{"series": "Adsorption of compounds of Al on GaN(0001), with NH₂ on three in four of the top Ga atoms and NH₃ on the rest, beyond DFT", "what_changes": "the ligands", "about": "These values are gathered from the members' own records, and the series may have further members that aren't given here. A pair of members is compared in the methods that have both. The methods disagree on it if two put it in opposite orders, each by more than any stated margin, and it's otherwise too close to tell if one is within that margin. Signs are counted likewise. A percentage is null where the mean size is within the margin. Agreement between methods doesn't show that they're right.", "quantities": [{"quantity": "adsorption energy, in eV", "methods_and_checks": ["Plane-wave PAW DFT, with one adsorbate in a periodic slab's cell. A learned potential proposed the poses, r²SCAN+rVV10 relaxed the best, and the other functionals took its lowest structure, which they relaxed again on metals and left as it was elsewhere, so another form may be lower in them. Each value is for the lowest structure found in which the adsorbate stays whole, counted from the clean slab and the free adsorbate, and is negative for binding. A member that reacted in every start, or in effect in its lowest structure, is missing. Reactions weren't searched for and no barrier was calculated, so a member with no remark on a lower product may be only metastable too. Members can also differ in their cell, as each one's coverage shows, and unlike surfaces in their slab's thickness and in how fully they're ended. The methods beyond DFT are single points on r²SCAN+rVV10's structures. The RPA takes the whole slab and PBEsol's orbitals, and rSE adds renormalised single excitations. A CCSD(T)-corrected value is RPA+rSE's on the slab, or failing that r²SCAN+rVV10's, plus CCSD(T)'s difference from it on a capped cluster."], "members": [{"member": "AlCl3", "note": "1.0 per nm²; Al bonded to the surface's N at 1.96 Å, hydrogen-bonded; counted from the monomer, though its vapour can be largely dimers; in r²SCAN+rVV10 its class is unchecked against measurements; in RPA+rSE its class is unchecked against measurements", "RPA+rSE": -1.76, "RPA": -1.62, "r²SCAN+rVV10": -1.91, "rev-vdW-DF2": -1.65, "RPBE-D3": -1.72, "HSE06-D3": -2.04, "ωB97M-V": -1.88}, {"member": "AlMe2Cl", "note": "1.0 per nm²; Al bonded to the surface's N at 2.03 Å, hydrogen-bonded; counted from the monomer, though its vapour can be largely dimers; in r²SCAN+rVV10 its class is unchecked against measurements; in RPA+rSE its class is unchecked against measurements", "RPA+rSE": -1.27, "RPA": -1.12, "r²SCAN+rVV10": -1.4, "rev-vdW-DF2": -1.15, "RPBE-D3": -1.24, "HSE06-D3": -1.46, "ωB97M-V": -1.38}, {"member": "AlMe3", "note": "1.0 per nm²; Al bonded to the surface's N at 2.09 Å; counted from the monomer, though its vapour can be largely dimers; in r²SCAN+rVV10 its class is unchecked against measurements; in RPA+rSE its class is unchecked against measurements", "RPA+rSE": -1.04, "RPA": -0.88, "r²SCAN+rVV10": -1.15, "rev-vdW-DF2": -0.91, "RPBE-D3": -0.99, "HSE06-D3": -1.17, "ωB97M-V": -1.13}], "agreement": {"margin": 0.05, "all methods": {"on_each_member's_sign": {"agree": 3, "disagree": 0}, "on_each_pair's_order": {"agree": 3, "disagree": 0}}, "RPA against RPA+rSE": {"on_each_member's_sign": {"agree": 3, "disagree": 0}, "on_each_pair's_order": {"agree": 3, "disagree": 0}, "mean_difference": 0.15, "mean_absolute_difference_as_percent_of_the_mean_size": 11.1, "mean_absolute_difference_in_changes_between_members_as_percent_of_their_mean_size": 2.8}, "r²SCAN+rVV10 against RPA+rSE": {"on_each_member's_sign": {"agree": 3, "disagree": 0}, "on_each_pair's_order": {"agree": 3, "disagree": 0}, "mean_difference": -0.13, "mean_absolute_difference_as_percent_of_the_mean_size": 9.6, "mean_absolute_difference_in_changes_between_members_as_percent_of_their_mean_size": 5.6}, "rev-vdW-DF2 against RPA+rSE": {"on_each_member's_sign": {"agree": 3, "disagree": 0}, "on_each_pair's_order": {"agree": 3, "disagree": 0}, "mean_difference": 0.12, "mean_absolute_difference_as_percent_of_the_mean_size": 8.8, "mean_absolute_difference_in_changes_between_members_as_percent_of_their_mean_size": 2.8}, "RPBE-D3 against RPA+rSE": {"on_each_member's_sign": {"agree": 3, "disagree": 0}, "on_each_pair's_order": {"agree": 3, "disagree": 0}, "mean_difference": 0.04, "mean_absolute_difference_as_percent_of_the_mean_size": 2.9, "mean_absolute_difference_in_changes_between_members_as_percent_of_their_mean_size": 2.8}, "HSE06-D3 against RPA+rSE": {"on_each_member's_sign": {"agree": 3, "disagree": 0}, "on_each_pair's_order": {"agree": 3, "disagree": 0}, "mean_difference": -0.2, "mean_absolute_difference_as_percent_of_the_mean_size": 14.7, "mean_absolute_difference_in_changes_between_members_as_percent_of_their_mean_size": 20.8}, "ωB97M-V against RPA+rSE": {"on_each_member's_sign": {"agree": 3, "disagree": 0}, "on_each_pair's_order": {"agree": 3, "disagree": 0}, "mean_difference": -0.107, "mean_absolute_difference_as_percent_of_the_mean_size": 7.9, "mean_absolute_difference_in_changes_between_members_as_percent_of_their_mean_size": 4.2}}}]}